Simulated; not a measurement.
{"formula": "Fr2Pd3S4", "space_group": "Fmmm", "property": "effective masses", "method": {"name": "r²SCAN+rVV10 without spin–orbit coupling or phonons, as the bare bands' conductivity masses, averaged over each edge's carriers at 300 K", "program": "The DFT code and BoltzTraP2 26.3.1"}, "notes": ["A carrier's mass is the harmonic mean over directions.", "The distance to the next band is the least at one k-point, among the states within 0.1 eV of the edge.", "A density-of-states mass gives the effective density of states at 300 K, and can lie under the conductivity mass where a band isn't parabolic.", "Coordinates of k are in the reciprocal axes of the conventional cell.", "The remaining notes are on the crystal's structure and ground state.", "Nearly all the compounds of Fr from which the hull is built are copies of like elements' compounds, so a missing competing phase is likelier than usual.", "The gap in r²SCAN+rVV10 is typically 20 to 30% too narrow, by our tests."], "caution": "Some of these results are doubtful; see the notes after them.", "structure": {"cell": {"a": 6.32, "b": 10.717, "c": 14.248}, "sites": [["Fr", "8i", 0, 0, 0.3386], ["Pd", "4a", 0, 0, 0], ["Pd", "8e", 0.25, 0.25, 0], ["S", "16m", 0, 0.1681, 0.1065]], "relaxed_in": "r²SCAN+rVV10", "starting_structure": "a guess, made by putting other elements into another crystal's structure, with its cell estimated from like compounds, by learned potentials and a fit to DFT's volumes"}, "values": {"electron_mass_mₑ": 1.1, "electron_masses_by_direction_mₑ": {"along a": 0.72, "along b": 1.2, "along c": 2.3}, "electron_density_of_states_mass_mₑ": 3.8, "effective_density_of_conduction_states_at_300_K_per_cm3": 1.9e+20, "conduction_bottom_at": "near k = (0.37, 0.04, 1)", "distance_to_the_next_conduction_band_eV": 0.17, "hole_mass_mₑ": 3.9, "hole_masses_by_direction_mₑ": {"along b": 3.7, "along c": 3.9, "along a": 4.0}, "hole_density_of_states_mass_mₑ": 3.2, "effective_density_of_valence_states_at_300_K_per_cm3": 1.4e+20, "valence_top_at": "zone-boundary point k = (0, 1, 1)", "distance_to_the_next_valence_band_eV": 0.03}, "ground_state": {"method": "r²SCAN+rVV10", "program": "dft", "energy_above_hull_meV_per_atom": 0, "magnetic_order": "none"}, "notes_on_the_results": {"on_the_method": {"known_error": "We have no test on bands as narrow as its holes', whose masses depend strongly on the functional, and whose real carriers often hop as small polarons, while in our tests the electrons' masses of 12 semiconductors were 8% off HSE06's."}}, "run_times": {"this_property": ["r²SCAN+rVV10 single point with band energies, 2 runs (9 atoms, 45 k-points): 23 s (bands at 1 k-point) and 45 s (bands at 48 k-points) on 4 vCPUs (Intel Xeon).", "r²SCAN+rVV10 single point with band energies, 4 runs (9 atoms, 45 k-points): from 15 s (bands at 320 k-points) to 42 s (bands at 275 k-points) on 16 vCPUs, summing to 1.9 min.", "BoltzTraP2, band interpolation and Boltzmann transport (9 atoms, 6 bands, 549 irreducible k-points): 7 s on 4 vCPUs (AMD EPYC).", "Together these used 35 vCPU-minutes."]}}